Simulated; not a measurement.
{"formula": "Sc2MnC3", "space_group": "Pbam", "property": "altermagnetism and spin splitting", "method": {"name": "r²SCAN", "program": "dft", "known_error": "Its classing of a given order agreed with a second analysis for all 137 antiferromagnets in our tests, so it is as sure as the calculated order and structure."}, "notes": ["The remaining notes are on the crystal's structure and ground state.", "r²SCAN can give a metal moments that are too large, or that the real one lacks, and can choose the wrong order."], "caution": "The crystal's structure or ground state is in some doubt; see the notes after the results.", "values": {"is_altermagnet": false, "largest_spin_moment_within_a_sphere_μB": 2.19, "best_other_order_less_best_altermagnet_meV_per_magnetic_atom": -46}, "structure": {"cell": {"a": 5.813, "b": 14.007, "c": 3.301}, "sites": [["Sc", "2a", 0, 0, 0], ["Sc", "2d", 0, 0.5, 0.5], ["Sc", "4g", 0.1127, 0.3113, 0], ["Mn", "4h", 0.2, 0.1556, 0.5], ["C", "4g", 0.1802, 0.5896, 0], ["C", "4h", 0.1116, 0.7807, 0.5], ["C", "4h", 0.1461, 0.882, 0.5]], "relaxed_in": "r²SCAN", "starting_structure": "a guess, made by putting other elements into another crystal's structure, and relaxing or resizing it with learned potentials"}, "ground_state": {"method": "r²SCAN", "program": "dft", "energy_above_hull_meV_per_atom": 24, "magnetic_order": "antiferromagnetic"}, "notes_on_the_results": {"notes": ["In the calculated order, spins are opposed in all of the Mn–Mn pairs at 3.30 Å and in half at 3.93 Å. The real crystal's pattern can be another.", "It isn't an altermagnet, since a translation takes one spin's atoms to the other's, which makes the two spins' bands the same at every k-point. Of the orders that were searched, the best altermagnet lies 46 meV per Mn higher. That compares the best order of each sort on the structure and k-points of the search's rougher runs, and so leaves out what each gains by relaxing.", "The remaining notes are on the crystal's structure and ground state.", "In its magnetic order, a distortion shifts atoms by up to 0.01 Å, which is averaged out in the structure that is given."]}}